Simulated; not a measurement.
{"material": "P4/nmm Ba₂OTe(001) on Fm-3m CaF₂(110)", "family": "junctions of semiconductors and insulators", "design": {"substrate": "CaF2", "film": "Ba2OTe", "fit": 1}, "method": "One abrupt interface between two stoichiometric slabs in vacuum, at 0 K, with the film strained to the substrate. Indices are on the axes of each space group's standard setting. Each crystal was relaxed beforehand in r²SCAN+rVV10 in VASP. The learned potential PET-MAD ranked its faces and endings, and with D3 chose the arrangement, and but for magnetic metals and some other magnets set the film's thinning and inner displacements and each slab's far face, which DFT holds as they are. r²SCAN+rVV10 in our DFT code (PAW, 480 eV, dipole correction) relaxed up to 6 Å on each side of the interface, and the same atoms of each slab alone, for up to three pairs of endings. The values are those of the pair with the highest work of separation less the cost of its two cuts, which is the potential's less what the bare slabs gain in DFT. Band edges are those of the unstrained bulk crystals in HSE06, plus any spin–orbit shift from r²SCAN in VASP, lined up by the atoms' potentials in each slab's middle, and followed to the interface along any field there.", "check_against_measurements": {"summary": "The valence offsets were compared with published measurements on 103 pairs, whatever face was measured, and the conduction offsets on 40, many of them derived from measured gaps. They were 0.91 and 0.93 eV off (root mean square). Half of the valence offsets were within 0.38 eV, but 19 missed by over 1 eV, and the worst by 3.9 eV. Sorted afterwards, those with a face that is said to be made neutral by a partly filled plane, or with a warning of a field, did no better than predicting no change, and those with a gap of over 6 eV were about 1.2 eV off. The work and the dipole are unchecked. About a fifth of the library was added after this comparison: most of its magnets, ordered alloys and semimetals, every crystal of over 24 atoms, and those with Pr, Nd or a noble gas.", "properties": {"valence offset": {"bar": "missed, with a mean error in a change of 0.92 eV, against a bar of 0.35 and 1.76 for predicting no change", "least_change_taken_as_resolved": "0.95 eV"}, "conduction offset": {"bar": "missed, with a mean error in a change of 0.70 eV, against a bar of 0.35 and 1.42 for predicting no change", "least_change_taken_as_resolved": "0.95 eV"}}}, "known_limit": "Our DFT code often warns that a k-mesh, which is shifted off Γ, lacks the crystal's symmetry. For 107 bulk crystals with that warning, the HSE06 gaps were within 0.1 eV of VASP's. Its effect on the slabs is untested.", "warnings": ["Nothing tests how far the two crystals would react in time, or whether this interface could be grown. Other faces, endings or oxygen contents can give very different values."], "substrate": {"formula": "CaF2", "space_group": "Fm-3m", "lattice_lengths_A": [5.427, 5.427, 5.427], "face": "(110)", "cells_in_the_ending": 1, "outer_planes_before_relaxing": "CaF₂, CaF₂ at 1.9 Å", "on_the_relaxed_bare_face": "each element's outermost atom lies at a depth of 0.0 Å for F and 0.2 Å for Ca", "hse06_gap_eV": 9.49, "r2scan_rvv10_gap_without_spin_orbit_coupling_eV": 7.94, "spin_orbit_coupling_included": false, "bare_ionisation_energy_eV": 8.78, "bare_electron_affinity_eV": -0.71}, "film": {"formula": "Ba2OTe", "space_group": "P4/nmm", "lattice_lengths_A": [5.042, 5.042, 9.982], "face": "(001)", "cells_in_the_ending": 1, "outer_planes_before_relaxing": "Ba, Te at 0.4 Å, O at 2.4 Å", "on_the_relaxed_bare_face": "each element's outermost atom lies at a depth of 0.0 Å for Ba, 0.3 Å for Te and 2.4 Å for O", "note": "The lattice lengths are the unstrained crystal's, and the bare levels the strained film's.", "hse06_gap_eV": 2.42, "r2scan_rvv10_gap_without_spin_orbit_coupling_eV": 2.1, "spin_orbit_coupling_included": true, "bare_ionisation_energy_eV": 4.36, "bare_electron_affinity_eV": 1.94}, "fit": "5 cells of Ba₂OTe(001) on 6 of CaF₂(110), with [2-10] along [001], in 124.9 Å² and 260 atoms; the film is strained by +2.1% and −3.7% in the plane and +0.5% along its normal", "values": {"valence_offset_eV": 4.95, "conduction_offset_eV": -2.13, "work_of_separation_J_per_m2": 0.37, "shortest_distance_across_A": 2.8, "interface_dipole_eV": 0.53, "alignment": "straddling (type I), with the lower conduction edge in Ba₂OTe and the higher valence edge in Ba₂OTe"}, "standard_errors": {}, "definitions": {"valence_offset_eV": "The film's valence edge less the substrate's.", "conduction_offset_eV": "The film's conduction edge less the substrate's.", "work_of_separation_J_per_m2": "The energy to part the interface into two relaxed slabs, with the film still strained.", "shortest_distance_across_A": "The shortest distance between an atom of the substrate and one of the film.", "interface_dipole_eV": "How far joining raises the film's levels against the substrate's, from where a common vacuum level puts them."}, "search": ["the learned potential PET-MAD, with D3's dispersion, relaxed 32 placings, and has a work of separation of 0.52 J/m² for this one", "CaF₂ ends, before relaxing and in one cell of its face, in CaF₂, CaF₂ at 1.9 Å", "Ba₂OTe ends, before relaxing and in one cell of its face, in Ba, Te at 0.4 Å, O at 2.4 Å"], "other_endings": [], "bonding": "shortest distance across 2.80 Å (Ba–F, the film's atom first); contacts within 1.17 times their covalent radii and 0.7 Å of both atoms' shortest: Ba–F 5.6 per nm² at 2.80–3.14 Å, Te–Ca 1.6 per nm² at 3.23–3.49 Å, Ba–Ca 3.2 per nm² at 3.42–3.68 Å", "structure": {"cell_A": [[0.0, 10.854, 0.0], [-11.512, 0.0, 0.0], [0.0, 0.0, 50.4]], "symbols": "Ca F F Ca F F Ca F F Ca F F Ca F F Ca F F Ca F F Ca F F Ca F F Ca F F Ca F F Ca F F Ca F F Ca F F Ca F F Ca F F Ca F F Ca F F Ca F F Ca F F Ca F F Ca F F Ca F F Ca F F Ca F F Ca F F Ca F F Ca F F Ca F F Ca F F Ca F F Ca F F Ca F F Ca F F Ca F F Ca F F Ca F F Ca F F Ca F F Ca F F Ca F F Ca F F Ca F F Ca F F Ca F F Ca F F Ca F F Ca F F Ca F F Ca F F Ca F F Ca F F Ca F F Ca F F Ca F F Ca F F Ca F F Ca F F Ca F F Ca F F Ba Te O Ba Ba O Te Ba Ba Te O Ba Ba O Te Ba Ba Te O Ba Ba O Te Ba Ba Te O Ba Ba O Te Ba Ba Te O Ba Ba O Te Ba Ba Te O Ba Ba O Te Ba Ba Te O Ba Ba O Te Ba Ba Te O Ba Ba O Te Ba Ba Te O Ba Ba O Te Ba Ba Te O Ba Ba O Te Ba", "substrate_atoms": 180, "positions_from_the_learned_potential_A": [[-5.75, 2.71, 7.05], [-7.67, 4.0, 6.87], [-7.67, 1.43, 6.86], [-7.67, 10.85, 8.72], [-5.75, 1.35, 8.82], [-5.75, 4.08, 8.82], [-5.76, 2.71, 10.74], [-7.67, 4.07, 10.71], [-7.67, 1.35, 10.7], [-7.67, 0.0, 12.63], [-5.76, 1.36, 12.63], [-5.76, 4.07, 12.63], [-5.76, 2.71, 14.55], [-7.67, 4.07, 14.55], [-7.67, 1.36, 14.55], [-7.67, 0.0, 16.47], [-5.76, 1.36, 16.47], [-5.76, 4.07, 16.47], [-5.76, 2.71, 18.39], [-7.67, 4.07, 18.39], [-7.67, 1.36, 18.39], [-7.68, 0.0, 20.24], [-5.75, 1.37, 20.36], [-5.77, 4.08, 20.33], [-5.75, 2.76, 22.27], [-7.62, 4.07, 22.34], [-7.73, 1.36, 22.16], [-7.71, 10.8, 23.91], [-5.89, 1.33, 24.03], [-5.54, 4.19, 24.4], [-5.75, 8.14, 7.05], [-7.67, 9.43, 6.87], [-7.67, 6.85, 6.86], [-7.67, 5.43, 8.72], [-5.75, 6.78, 8.82], [-5.75, 9.5, 8.82], [-5.76, 8.14, 10.74], [-7.67, 9.5, 10.71], [-7.67, 6.78, 10.7], [-7.67, 5.43, 12.63], [-5.76, 6.78, 12.63], [-5.76, 9.5, 12.63], [-5.76, 8.14, 14.55], [-7.67, 9.5, 14.55], [-7.67, 6.78, 14.55], [-7.67, 5.43, 16.47], [-5.76, 6.78, 16.47], [-5.76, 9.5, 16.47], [-5.76, 8.14, 18.39], [-7.67, 9.5, 18.39], [-7.67, 6.78, 18.39], [-7.67, 5.42, 20.28], [-5.79, 6.79, 20.37], [-5.72, 9.5, 20.34], [-5.77, 8.15, 22.26], [-7.62, 9.46, 22.14], [-7.71, 6.76, 22.34], [-7.65, 5.41, 24.18], [-5.75, 6.84, 24.28], [-5.85, 9.54, 24.31], [-1.92, 2.71, 7.05], [-3.83, 4.0, 6.87], [-3.83, 1.43, 6.86], [-3.84, 10.85, 8.72], [-1.92, 1.35, 8.82], [-1.92, 4.08, 8.82], [-1.92, 2.71, 10.74], [-3.84, 4.07, 10.71], [-3.84, 1.35, 10.7], [-3.84, 0.0, 12.63], [-1.92, 1.36, 12.63], [-1.92, 4.07, 12.63], [-1.92, 2.71, 14.55], [-3.84, 4.07, 14.55], [-3.84, 1.36, 14.55], [-3.84, 0.0, 16.47], [-1.92, 1.36, 16.47], [-1.92, 4.07, 16.47], [-1.92, 2.71, 18.39], [-3.84, 4.07, 18.39], [-3.84, 1.36, 18.39], [-3.84, 0.01, 20.28], [-1.92, 1.36, 20.37], [-1.93, 4.07, 20.35], [-1.96, 2.69, 22.32], [-3.87, 4.15, 22.21], [-3.84, 1.4, 22.27], [-3.96, 0.1, 24.09], [-1.94, 1.25, 24.34], [-2.09, 4.12, 24.2], [-1.92, 8.14, 7.05], [-3.83, 9.43, 6.87], [-3.83, 6.85, 6.86], [-3.84, 5.43, 8.72], [-1.92, 6.78, 8.82], [-1.92, 9.5, 8.82], [-1.92, 8.14, 10.74], [-3.84, 9.5, 10.71], [-3.84, 6.78, 10.7], [-3.84, 5.43, 12.63], [-1.92, 6.78, 12.63], [-1.92, 9.5, 12.63], [-1.92, 8.14, 14.55], [-3.84, 9.5, 14.55], [-3.84, 6.78, 14.55], [-3.84, 5.43, 16.47], [-1.92, 6.78, 16.47], [-1.92, 9.5, 16.47], [-1.92, 8.14, 18.39], [-3.84, 9.5, 18.39], [-3.84, 6.78, 18.39], [-3.83, 5.43, 20.25], [-1.9, 6.79, 20.36], [-1.95, 9.5, 20.35], [-1.89, 8.17, 22.29], [-3.85, 9.54, 22.35], [-3.84, 6.89, 22.17], [-3.78, 5.63, 23.94], [-1.77, 6.71, 24.06], [-1.85, 9.58, 24.38], [-9.59, 2.71, 7.05], [-11.51, 4.0, 6.87], [-11.51, 1.43, 6.86], [-11.51, 10.85, 8.72], [-9.59, 1.35, 8.82], [-9.59, 4.08, 8.82], [-9.59, 2.71, 10.74], [-11.51, 4.07, 10.71], [-11.51, 1.35, 10.7], [0.0, 0.0, 12.63], [-9.59, 1.36, 12.63], [-9.59, 4.07, 12.63], [-9.59, 2.71, 14.55], [0.0, 4.07, 14.55], [-11.51, 1.36, 14.55], [-11.51, 0.0, 16.47], [-9.59, 1.36, 16.47], [-9.59, 4.07, 16.47], [-9.59, 2.71, 18.39], [-11.51, 4.07, 18.39], [0.0, 1.36, 18.39], [-0.01, 0.0, 20.26], [-9.62, 1.35, 20.33], [-9.57, 4.06, 20.38], [-9.56, 2.7, 22.27], [-0.01, 3.96, 22.2], [-11.5, 1.34, 22.29], [-11.42, 10.81, 24.01], [-9.51, 1.3, 24.3], [-9.55, 4.01, 24.26], [-9.59, 8.14, 7.05], [-11.51, 9.43, 6.87], [-11.51, 6.85, 6.86], [-11.51, 5.43, 8.72], [-9.59, 6.78, 8.82], [-9.59, 9.5, 8.82], [-9.59, 8.14, 10.74], [-11.51, 9.5, 10.71], [-11.51, 6.78, 10.7], [0.0, 5.43, 12.63], [-9.59, 6.78, 12.63], [-9.59, 9.5, 12.63], [-9.59, 8.14, 14.55], [0.0, 9.5, 14.55], [-11.51, 6.78, 14.55], [-11.51, 5.43, 16.47], [-9.59, 6.78, 16.47], [-9.59, 9.5, 16.47], [-9.59, 8.14, 18.39], [-11.51, 9.5, 18.39], [0.0, 6.78, 18.39], [-0.0, 5.42, 20.25], [-9.57, 6.76, 20.31], [-9.61, 9.49, 20.34], [-9.61, 8.08, 22.22], [-0.03, 9.47, 22.21], [-11.44, 6.7, 22.21], [-0.05, 5.23, 23.95], [-9.75, 6.62, 24.42], [-9.56, 9.51, 23.93], [-7.45, 5.31, 43.54], [-8.6, 2.05, 43.22], [-7.46, 5.31, 41.15], [-9.77, 4.22, 40.3], [-6.32, 3.13, 40.18], [-8.61, 2.05, 39.35], [-7.46, 5.3, 37.26], [-8.62, 2.05, 36.91], [-7.46, 5.3, 33.58], [-8.61, 2.05, 33.23], [-7.46, 5.3, 31.14], [-9.79, 4.26, 30.26], [-6.36, 3.12, 30.16], [-8.62, 2.1, 29.28], [-7.5, 5.34, 27.4], [-8.78, 2.27, 26.75], [-2.85, 7.48, 43.54], [-3.99, 4.22, 43.22], [-2.85, 7.48, 41.15], [-5.16, 6.39, 40.3], [-1.71, 5.3, 40.18], [-4.01, 4.22, 39.35], [-2.86, 7.47, 37.26], [-4.01, 4.22, 36.91], [-2.86, 7.47, 33.58], [-4.0, 4.22, 33.23], [-2.86, 7.47, 31.14], [-5.14, 6.35, 30.23], [-1.71, 5.3, 30.12], [-4.04, 4.12, 29.31], [-2.94, 7.33, 27.32], [-4.0, 3.98, 26.89], [-5.15, 0.97, 43.54], [-6.3, 8.56, 43.22], [-5.15, 0.97, 41.15], [-7.47, 10.73, 40.3], [-4.02, 9.64, 40.18], [-6.31, 8.56, 39.35], [-5.16, 0.96, 37.26], [-6.31, 8.56, 36.91], [-5.16, 0.96, 33.58], [-6.31, 8.56, 33.23], [-5.16, 0.96, 31.14], [-7.48, 10.74, 30.14], [-4.06, 9.61, 30.16], [-6.3, 8.54, 29.31], [-5.08, 0.8, 27.29], [-6.19, 8.41, 26.76], [-0.55, 3.14, 43.54], [-1.69, 10.73, 43.22], [-0.55, 3.14, 41.15], [-2.86, 2.05, 40.3], [-10.92, 0.96, 40.18], [-1.7, 10.73, 39.35], [-0.55, 3.13, 37.26], [-1.71, 10.73, 36.91], [-0.55, 3.13, 33.58], [-1.7, 10.73, 33.23], [-0.56, 3.13, 31.14], [-2.86, 2.02, 30.32], [-10.88, 1.0, 30.14], [-1.69, 10.72, 29.38], [-0.51, 3.26, 27.3], [-1.72, 10.71, 26.98], [-9.76, 9.65, 43.54], [-10.9, 6.39, 43.22], [-9.76, 9.65, 41.15], [-0.56, 8.56, 40.3], [-8.62, 7.47, 40.18], [-10.91, 6.39, 39.35], [-9.76, 9.64, 37.26], [-10.92, 6.39, 36.91], [-9.76, 9.64, 33.58], [-10.91, 6.39, 33.23], [-9.76, 9.64, 31.14], [-0.56, 8.59, 30.37], [-8.56, 7.5, 30.19], [-10.89, 6.49, 29.37], [-9.69, 9.82, 27.24], [-10.91, 6.64, 26.97]], "relaxed_positions_A": [[-5.75, 2.71, 7.05], [-7.67, 4.0, 6.87], [-7.67, 1.43, 6.86], [-7.67, 10.85, 8.72], [-5.75, 1.35, 8.82], [-5.75, 4.08, 8.82], [-5.76, 2.71, 10.74], [-7.67, 4.07, 10.71], [-7.67, 1.35, 10.7], [-7.67, 0.0, 12.63], [-5.76, 1.36, 12.63], [-5.76, 4.07, 12.63], [-5.76, 2.71, 14.55], [-7.67, 4.07, 14.55], [-7.67, 1.36, 14.55], [-7.67, 0.0, 16.47], [-5.76, 1.36, 16.47], [-5.76, 4.07, 16.47], [-5.76, 2.71, 18.39], [-7.67, 4.07, 18.39], [-7.67, 1.36, 18.39], [-7.67, -0.0, 20.26], [-5.75, 1.37, 20.32], [-5.77, 4.08, 20.29], [-5.74, 2.77, 22.27], [-7.63, 4.08, 22.28], [-7.73, 1.36, 22.14], [-7.68, 10.82, 23.92], [-5.85, 1.29, 23.94], [-5.59, 4.17, 24.24], [-5.75, 8.14, 7.05], [-7.67, 9.43, 6.87], [-7.67, 6.85, 6.86], [-7.67, 5.43, 8.72], [-5.75, 6.78, 8.82], [-5.75, 9.5, 8.82], [-5.76, 8.14, 10.74], [-7.67, 9.5, 10.71], [-7.67, 6.78, 10.7], [-7.67, 5.43, 12.63], [-5.76, 6.78, 12.63], [-5.76, 9.5, 12.63], [-5.76, 8.14, 14.55], [-7.67, 9.5, 14.55], [-7.67, 6.78, 14.55], [-7.67, 5.43, 16.47], [-5.76, 6.78, 16.47], [-5.76, 9.5, 16.47], [-5.76, 8.14, 18.39], [-7.67, 9.5, 18.39], [-7.67, 6.78, 18.39], [-7.67, 5.42, 20.31], [-5.78, 6.79, 20.33], [-5.72, 9.5, 20.3], [-5.77, 8.15, 22.27], [-7.62, 9.46, 22.12], [-7.7, 6.76, 22.29], [-7.66, 5.41, 24.15], [-5.77, 6.82, 24.2], [-5.83, 9.51, 24.24], [-1.92, 2.71, 7.05], [-3.83, 4.0, 6.87], [-3.83, 1.43, 6.86], [-3.84, 10.85, 8.72], [-1.92, 1.35, 8.82], [-1.92, 4.08, 8.82], [-1.92, 2.71, 10.74], [-3.84, 4.07, 10.71], [-3.84, 1.35, 10.7], [-3.84, 0.0, 12.63], [-1.92, 1.36, 12.63], [-1.92, 4.07, 12.63], [-1.92, 2.71, 14.55], [-3.84, 4.07, 14.55], [-3.84, 1.36, 14.55], [-3.84, 0.0, 16.47], [-1.92, 1.36, 16.47], [-1.92, 4.07, 16.47], [-1.92, 2.71, 18.39], [-3.84, 4.07, 18.39], [-3.84, 1.36, 18.39], [-3.84, 0.01, 20.3], [-1.91, 1.36, 20.33], [-1.92, 4.06, 20.31], [-1.95, 2.68, 22.32], [-3.86, 4.13, 22.16], [-3.83, 1.39, 22.22], [-3.93, 0.06, 24.07], [-1.93, 1.26, 24.23], [-2.08, 4.12, 24.11], [-1.92, 8.14, 7.05], [-3.83, 9.43, 6.87], [-3.83, 6.85, 6.86], [-3.84, 5.43, 8.72], [-1.92, 6.78, 8.82], [-1.92, 9.5, 8.82], [-1.92, 8.14, 10.74], [-3.84, 9.5, 10.71], [-3.84, 6.78, 10.7], [-3.84, 5.43, 12.63], [-1.92, 6.78, 12.63], [-1.92, 9.5, 12.63], [-1.92, 8.14, 14.55], [-3.84, 9.5, 14.55], [-3.84, 6.78, 14.55], [-3.84, 5.43, 16.47], [-1.92, 6.78, 16.47], [-1.92, 9.5, 16.47], [-1.92, 8.14, 18.39], [-3.84, 9.5, 18.39], [-3.84, 6.78, 18.39], [-3.83, 5.44, 20.27], [-1.91, 6.79, 20.31], [-1.94, 9.5, 20.31], [-1.9, 8.18, 22.3], [-3.86, 9.53, 22.28], [-3.85, 6.88, 22.14], [-3.8, 5.6, 23.94], [-1.8, 6.7, 23.99], [-1.86, 9.58, 24.26], [-9.59, 2.71, 7.05], [-11.51, 4.0, 6.87], [-11.51, 1.43, 6.86], [-11.51, 10.85, 8.72], [-9.59, 1.35, 8.82], [-9.59, 4.08, 8.82], [-9.59, 2.71, 10.74], [-11.51, 4.07, 10.71], [-11.51, 1.35, 10.7], [0.0, 0.0, 12.63], [-9.59, 1.36, 12.63], [-9.59, 4.07, 12.63], [-9.59, 2.71, 14.55], [0.0, 4.07, 14.55], [-11.51, 1.36, 14.55], [-11.51, 0.0, 16.47], [-9.59, 1.36, 16.47], [-9.59, 4.07, 16.47], [-9.59, 2.71, 18.39], [-11.51, 4.07, 18.39], [0.0, 1.36, 18.39], [-0.0, -0.0, 20.29], [-9.62, 1.35, 20.29], [-9.57, 4.06, 20.34], [-9.57, 2.71, 22.27], [-0.02, 3.98, 22.17], [-11.48, 1.34, 22.25], [-11.41, 10.82, 24.01], [-9.49, 1.33, 24.24], [-9.56, 4.06, 24.17], [-9.59, 8.14, 7.05], [-11.51, 9.43, 6.87], [-11.51, 6.85, 6.86], [-11.51, 5.43, 8.72], [-9.59, 6.78, 8.82], [-9.59, 9.5, 8.82], [-9.59, 8.14, 10.74], [-11.51, 9.5, 10.71], [-11.51, 6.78, 10.7], [0.0, 5.43, 12.63], [-9.59, 6.78, 12.63], [-9.59, 9.5, 12.63], [-9.59, 8.14, 14.55], [0.0, 9.5, 14.55], [-11.51, 6.78, 14.55], [-11.51, 5.43, 16.47], [-9.59, 6.78, 16.47], [-9.59, 9.5, 16.47], [-9.59, 8.14, 18.39], [-11.51, 9.5, 18.39], [0.0, 6.78, 18.39], [-0.01, 5.41, 20.27], [-9.57, 6.76, 20.28], [-9.6, 9.48, 20.31], [-9.61, 8.07, 22.25], [-0.03, 9.47, 22.18], [-11.46, 6.71, 22.17], [-0.06, 5.25, 23.95], [-9.74, 6.66, 24.3], [-9.55, 9.57, 23.86], [-7.47, 5.32, 43.57], [-8.61, 2.06, 43.25], [-7.47, 5.32, 41.18], [-9.78, 4.23, 40.33], [-6.33, 3.14, 40.21], [-8.62, 2.06, 39.38], [-7.47, 5.31, 37.29], [-8.63, 2.06, 36.94], [-7.47, 5.31, 33.61], [-8.62, 2.06, 33.26], [-7.48, 5.31, 31.17], [-9.79, 4.26, 30.31], [-6.36, 3.13, 30.22], [-8.63, 2.1, 29.3], [-7.5, 5.33, 27.38], [-8.77, 2.24, 26.83], [-2.86, 7.49, 43.57], [-4.01, 4.23, 43.25], [-2.86, 7.49, 41.18], [-5.18, 6.4, 40.33], [-1.73, 5.31, 40.21], [-4.02, 4.23, 39.38], [-2.87, 7.48, 37.29], [-4.02, 4.23, 36.94], [-2.87, 7.48, 33.61], [-4.02, 4.23, 33.26], [-2.87, 7.48, 31.17], [-5.15, 6.37, 30.28], [-1.72, 5.31, 30.16], [-4.04, 4.14, 29.34], [-2.93, 7.36, 27.28], [-4.02, 4.02, 26.96], [-5.16, 0.98, 43.57], [-6.31, 8.57, 43.25], [-5.17, 0.98, 41.18], [-7.48, 10.74, 40.33], [-4.03, 9.65, 40.21], [-6.32, 8.57, 39.38], [-5.17, 0.97, 37.29], [-6.33, 8.57, 36.94], [-5.17, 0.97, 33.61], [-6.32, 8.57, 33.26], [-5.17, 0.97, 31.17], [-7.48, 10.75, 30.21], [-4.06, 9.63, 30.19], [-6.32, 8.55, 29.31], [-5.13, 0.83, 27.26], [-6.22, 8.44, 26.81], [-0.56, 3.15, 43.57], [-1.71, 10.75, 43.25], [-0.56, 3.15, 41.18], [-2.87, 2.06, 40.33], [-10.94, 0.97, 40.21], [-1.72, 10.74, 39.38], [-0.57, 3.14, 37.29], [-1.72, 10.74, 36.94], [-0.57, 3.14, 33.61], [-1.71, 10.74, 33.26], [-0.57, 3.14, 31.17], [-2.87, 2.03, 30.39], [-10.89, 1.0, 30.18], [-1.72, 10.73, 29.4], [-0.53, 3.26, 27.29], [-1.74, 10.72, 27.02], [-9.77, 9.66, 43.57], [-10.91, 6.4, 43.25], [-9.77, 9.66, 41.18], [-0.57, 8.57, 40.33], [-8.63, 7.48, 40.21], [-10.93, 6.4, 39.38], [-9.78, 9.66, 37.29], [-10.93, 6.4, 36.94], [-9.78, 9.66, 33.61], [-10.92, 6.4, 33.26], [-9.78, 9.66, 31.17], [-0.57, 8.59, 30.41], [-8.58, 7.51, 30.23], [-10.9, 6.49, 29.38], [-9.78, 9.82, 27.23], [-10.89, 6.61, 27.01]], "largest_force_eV_per_A": 0.015}, "run_times": ["structure search with the learned potential PET-MAD and D3 (260 atoms): 580 s on 16 vCPUs (AMD EPYC).", "r²SCAN+rVV10 potentials and edges of a bulk crystal in our DFT code, 2 runs (3 to 8 atoms): 6 to 9 s each on 16 vCPUs (AMD EPYC, Intel Xeon).", "HSE06 band edges of a bulk crystal in our DFT code, 2 runs (3 to 8 atoms): 5 to 8 s each on 16 vCPUs (AMD EPYC, Intel Xeon).", "r²SCAN+rVV10 relaxation of a slab in our DFT code, 3 runs (80 to 260 atoms): 63 to 1,832 s each on 16 vCPUs (AMD EPYC).", "r²SCAN+rVV10 single point of a slab in our DFT code, 3 runs (80 to 260 atoms): 32 to 431 s each on 16 vCPUs (AMD EPYC, Intel Xeon)."]}